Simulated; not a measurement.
{"material": "I4/mmm VNi₃(001) on P4/nmm PbClF(001)", "family": "metals on semiconductors and insulators", "design": {"substrate": "PbClF", "film": "VNi3", "fit": 1}, "method": "One abrupt interface between two stoichiometric slabs in vacuum, at 0 K, with the film strained to the substrate. Indices are on the axes of each space group's standard setting. Each crystal was relaxed beforehand in r²SCAN+rVV10 in VASP. The learned potential PET-MAD ranked its faces and endings, and with D3 chose the arrangement, and but for magnetic metals and some other magnets set the film's thinning and inner displacements and each slab's far face, which DFT holds as they are. r²SCAN+rVV10 in our DFT code (PAW, 480 eV, dipole correction) relaxed up to 6 Å on each side of the interface, and the same atoms of each slab alone, for up to three pairs of endings. The values are those of the pair with the highest work of separation less the cost of its two cuts, which is the potential's less what the bare slabs gain in DFT. Band edges are those of the unstrained bulk crystals in HSE06, plus any spin–orbit shift, lined up by the atoms' potentials in each slab's middle, and followed to the interface along any field there. The spin–orbit shifts of PbClF are HSE06's own, on that build. They're how far the whole zone's edges move, against the mean potential, when the coupling is turned on.", "check_against_measurements": {"summary": "The barriers were compared with published measurements on 249 pairs, whatever face was measured and with a pair's two barriers related by its measured gap, and were 0.45 eV off for electrons and 0.53 for holes (root mean square), with the largest misses on wide gaps. Their differences between two substrates under one metal beat predicting none, though for electrons only narrowly without the gaps of over 5 eV, but those between two metals on one substrate didn't: they were 0.44 eV off against 0.38, though 70% of those measured at 0.2 eV or more had the right sign. The works were compared with those of 62 pairs, mostly from liquid drops on ceramics or glass and then raised by 28% (the median by which the solid metals' calculated surface energies exceed their liquids' measured surface tensions), and were 0.76 J/m² too high on average, most of all on nitrides, SiC and diamond, and their differences were worse than predicting none (1.04 against 0.54 J/m²). The dipole is unchecked. Where two metals' barriers were calculated to differ by 0.65 eV or more, the measured difference was typically a third of that, so a ranking of metals is the calculation's, and may not hold in real contacts. The 25 electron barriers that were calculated at 0.6 eV or less, with 1.5 eV or more for holes, were 0.5 eV too low on average. About a fifth of the library was added after this comparison: most of its magnets, ordered alloys and semimetals, every crystal of over 24 atoms, and those with Pr, Nd or a noble gas. Eleven electron barriers with those metals, seven of them Cr's, were then 0.77 eV off, or 0.43 without Cr on BN, which was 2.2 eV too low. Three more were stopped unfinished.", "properties": {"electron barrier": {"bar": "missed, with an error in a change of substrate of 0.63 eV, against a bar of 0.40 and 1.31 for predicting no change", "least_change_taken_as_resolved": "0.65 eV"}, "hole barrier": {"bar": "missed, with an error in a change of substrate of 0.80 eV, against a bar of 0.40 and 1.71 for predicting no change", "least_change_taken_as_resolved": "0.8 eV"}}, "failed": {"a barrier's change between two metals on one substrate": "an error of 0.44 eV, against a bar of 0.40 and 0.38 for predicting no change", "work of separation": "an error in a change of 1.04 J/m², against a bar of 0.45 and 0.54 for predicting no change"}}, "known_limit": "Against measurements of liquid metals on crystals with a gap, this method's works of separation did worse than predicting no change. They are those of ideal, clean faces, and can be many times the measured ones, above all on diamond, SiC and nitrides.", "warnings": ["Nothing tests how far the two crystals would react in time, or whether this interface could be grown. Other faces, endings or oxygen contents can give very different values."], "caution": "Some of these results are doubtful; see the notes after them.", "substrate": {"formula": "PbClF", "space_group": "P4/nmm", "lattice_lengths_A": [4.088, 4.088, 7.194], "face": "(001)", "cells_in_the_ending": 1, "outer_planes_before_relaxing": "Cl, Pb at 1.0 Å, F₂ at 2.5 Å", "on_the_relaxed_bare_face": "each element's outermost atom lies at a depth of 0.0 Å for Cl, 1.1 Å for Pb and 2.6 Å for F", "hse06_gap_eV": 4.19, "r2scan_rvv10_gap_without_spin_orbit_coupling_eV": 3.88, "spin_orbit_coupling_included": true, "bare_ionisation_energy_eV": 8.16, "bare_electron_affinity_eV": 3.97}, "film": {"formula": "VNi3", "space_group": "I4/mmm", "lattice_lengths_A": [3.484, 3.484, 7.109], "face": "(001)", "cells_in_the_ending": 1, "outer_planes_before_relaxing": "VNi, Ni₂ at 1.8 Å", "on_the_relaxed_bare_face": "each element's outermost atom lies at a depth of 0.0 Å for V and 0.0 Å for Ni", "note": "The lattice lengths are the unstrained crystal's, and the bare levels the strained film's.", "bare_work_function_eV": 4.79}, "fit": "5 cells of VNi₃(001) on 4 of PbClF(001), with [2-10] along [100], in 66.8 Å² and 152 atoms; the film is strained by +4.9% and +4.9% in the plane and −5.4% along its normal", "values": {"electron_barrier_eV": 0.76, "hole_barrier_eV": 3.43, "work_of_separation_J_per_m2": 1.04, "shortest_distance_across_A": 2.18, "interface_dipole_eV": 0.06}, "standard_errors": {}, "definitions": {"electron_barrier_eV": "The substrate's conduction edge less the Fermi level.", "hole_barrier_eV": "The Fermi level less the substrate's valence edge.", "work_of_separation_J_per_m2": "The energy to part the interface into two relaxed slabs, with the film still strained.", "shortest_distance_across_A": "The shortest distance between an atom of the substrate and one of the film.", "interface_dipole_eV": "How far joining raises the film's levels against the substrate's, from where a common vacuum level puts them."}, "search": ["the learned potential PET-MAD, with D3's dispersion, relaxed 32 placings of 2 pairs of endings, and has a work of separation of 1.04 J/m² for this one", "PbClF ends, before relaxing and in one cell of its face, in Cl, Pb at 1.0 Å, F₂ at 2.5 Å", "VNi₃ ends, before relaxing and in one cell of its face, in VNi, Ni₂ at 1.8 Å"], "other_endings": ["in the same DFT with VNi₃ ending in Ni₂, VNi at 1.8 Å, which ranks 0.11 J/m² behind: electron barrier 0.86 eV, hole barrier 3.33 eV, dipole −0.28 eV and work of separation 0.92 J/m², with a bare work function of 4.55 eV for VNi₃ and Ni–Cl nearest across (its joined cell's furthest atom, of Pb, moved 0.96 Å; less sure, for the start of a reaction or of mixing)"], "bonding": "shortest distance across 2.18 Å (Ni–Cl, the film's atom first); contacts within 1.17 times their covalent radii and 0.7 Å of both atoms' shortest: Ni–Cl 4.5 per nm² at 2.18–2.24 Å, V–Cl 7.5 per nm² at 2.38–2.61 Å, Ni–Pb 3.0 per nm² at 2.67–2.86 Å, V–Pb 3.0 per nm² at 2.77–2.99 Å", "structure": {"cell_A": [[8.175, 0.0, 0.0], [0.0, 8.175, 0.0], [0.0, 0.0, 48.0]], "symbols": "Cl Pb F F Pb Cl Cl Pb F F Pb Cl Cl Pb F F Pb Cl Cl Pb F F Pb Cl Cl Pb F F Pb Cl Cl Pb F F Pb Cl Cl Pb F F Pb Cl Cl Pb F F Pb Cl Cl Pb F F Pb Cl Cl Pb F F Pb Cl Cl Pb F F Pb Cl Cl Pb F F Pb Cl Ni Ni V Ni Ni Ni V Ni Ni Ni V Ni Ni Ni V Ni Ni Ni V Ni Ni Ni V Ni Ni Ni V Ni Ni Ni V Ni Ni Ni V Ni Ni Ni V Ni Ni Ni V Ni Ni Ni V Ni Ni Ni V Ni Ni Ni V Ni Ni Ni V Ni Ni Ni V Ni Ni Ni V Ni Ni Ni V Ni Ni Ni V Ni Ni Ni V Ni", "substrate_atoms": 72, "positions_from_the_learned_potential_A": [[2.05, 0.0, 7.26], [8.17, 2.04, 8.34], [0.0, 0.01, 9.84], [2.05, 2.05, 9.84], [2.04, 0.0, 11.32], [0.0, 2.04, 12.39], [2.04, 0.0, 14.53], [0.0, 2.04, 15.57], [0.0, 0.0, 17.06], [2.04, 2.04, 17.06], [2.04, 0.0, 18.54], [0.0, 2.04, 19.58], [2.04, 0.0, 21.72], [0.04, 1.98, 22.74], [8.04, 8.17, 24.24], [2.04, 2.2, 24.26], [2.13, 0.08, 27.01], [7.91, 2.21, 26.75], [2.05, 4.09, 7.26], [8.17, 6.12, 8.34], [0.0, 4.09, 9.84], [2.05, 6.14, 9.84], [2.04, 4.09, 11.32], [0.0, 6.13, 12.39], [2.04, 4.09, 14.53], [0.0, 6.13, 15.57], [0.0, 4.09, 17.06], [2.04, 6.13, 17.06], [2.04, 4.09, 18.54], [0.0, 6.13, 19.58], [2.04, 4.09, 21.72], [0.04, 6.19, 22.75], [0.04, 4.12, 24.28], [2.05, 5.99, 24.3], [2.03, 4.06, 25.64], [7.85, 5.78, 27.38], [6.14, 0.0, 7.26], [4.08, 2.04, 8.34], [4.09, 0.01, 9.84], [6.13, 2.05, 9.84], [6.13, 0.0, 11.32], [4.09, 2.04, 12.39], [6.13, 0.0, 14.53], [4.09, 2.04, 15.57], [4.09, 0.0, 17.06], [6.13, 2.04, 17.06], [6.13, 0.0, 18.54], [4.09, 2.04, 19.58], [6.13, 0.0, 21.72], [4.03, 1.98, 22.74], [4.23, 0.0, 24.25], [6.1, 2.03, 24.25], [6.16, 8.18, 25.69], [4.46, 2.31, 27.23], [6.14, 4.09, 7.26], [4.08, 6.12, 8.34], [4.09, 4.09, 9.84], [6.13, 6.14, 9.84], [6.13, 4.09, 11.32], [4.09, 6.13, 12.39], [6.13, 4.09, 14.53], [4.09, 6.13, 15.57], [4.09, 4.09, 17.06], [6.13, 6.13, 17.06], [6.13, 4.09, 18.54], [4.09, 6.13, 19.58], [6.13, 4.09, 21.72], [4.02, 6.2, 22.79], [4.04, 4.07, 24.31], [6.15, 6.15, 24.27], [6.13, 4.06, 25.47], [4.43, 5.87, 27.16], [0.15, 0.62, 40.74], [5.87, 1.44, 40.74], [6.69, 7.98, 39.21], [7.5, 2.26, 39.2], [5.87, 1.44, 37.5], [0.14, 0.62, 37.5], [7.5, 2.26, 35.84], [6.68, 7.98, 35.84], [0.14, 0.62, 34.16], [5.87, 1.44, 34.16], [6.65, 7.98, 32.5], [7.49, 2.27, 32.51], [5.89, 1.5, 30.82], [0.13, 0.61, 30.87], [7.67, 2.1, 29.09], [6.62, 8.04, 29.26], [1.78, 5.53, 40.74], [7.5, 6.34, 40.74], [0.15, 4.71, 39.21], [0.96, 7.16, 39.2], [7.5, 6.34, 37.5], [1.78, 5.53, 37.5], [0.96, 7.16, 35.84], [0.14, 4.71, 35.84], [1.78, 5.53, 34.16], [7.5, 6.35, 34.16], [0.14, 4.71, 32.5], [0.96, 7.14, 32.49], [7.47, 6.31, 30.83], [1.81, 5.54, 30.76], [0.76, 7.17, 29.18], [0.25, 4.62, 29.17], [5.05, 7.16, 40.74], [2.6, 7.98, 40.74], [3.42, 6.35, 39.21], [4.23, 0.62, 39.2], [2.6, 7.98, 37.5], [5.05, 7.16, 37.5], [4.23, 0.62, 35.84], [3.41, 6.35, 35.84], [5.05, 7.16, 34.16], [2.6, 7.98, 34.16], [3.41, 6.34, 32.5], [4.24, 0.61, 32.48], [2.61, 7.92, 30.79], [4.99, 7.15, 30.76], [4.24, 0.74, 29.15], [3.27, 6.46, 28.98], [6.69, 3.89, 40.74], [4.23, 4.71, 40.74], [5.05, 3.08, 39.21], [5.87, 5.53, 39.2], [4.23, 4.71, 37.5], [6.68, 3.89, 37.5], [5.87, 5.53, 35.84], [5.05, 3.08, 35.84], [6.68, 3.89, 34.16], [4.23, 4.71, 34.16], [5.08, 3.11, 32.49], [5.85, 5.53, 32.48], [4.24, 4.77, 30.72], [6.7, 3.9, 30.74], [5.9, 5.64, 29.1], [5.13, 3.14, 29.16], [3.42, 2.26, 40.74], [0.96, 3.07, 40.74], [1.78, 1.44, 39.21], [2.6, 3.89, 39.2], [0.96, 3.07, 37.5], [3.41, 2.26, 37.5], [2.6, 3.89, 35.84], [1.78, 1.44, 35.84], [3.41, 2.26, 34.16], [0.96, 3.08, 34.16], [1.79, 1.42, 32.5], [2.61, 3.91, 32.46], [0.93, 3.07, 30.84], [3.48, 2.25, 30.85], [2.58, 3.77, 29.29], [1.8, 1.43, 29.31]], "relaxed_positions_A": [[2.05, 0.0, 7.26], [8.17, 2.04, 8.34], [0.0, 0.01, 9.84], [2.05, 2.05, 9.84], [2.04, 0.0, 11.32], [0.0, 2.04, 12.39], [2.04, 0.0, 14.53], [0.0, 2.04, 15.57], [0.0, 0.0, 17.06], [2.04, 2.04, 17.06], [2.04, 0.0, 18.54], [0.0, 2.04, 19.58], [2.04, 0.0, 21.72], [0.04, 1.97, 22.78], [8.02, 8.16, 24.23], [2.04, 2.2, 24.23], [2.24, 0.05, 27.06], [7.94, 2.17, 26.72], [2.05, 4.09, 7.26], [8.17, 6.12, 8.34], [0.0, 4.09, 9.84], [2.05, 6.14, 9.84], [2.04, 4.09, 11.32], [0.0, 6.13, 12.39], [2.04, 4.09, 14.53], [0.0, 6.13, 15.57], [0.0, 4.09, 17.06], [2.04, 6.13, 17.06], [2.04, 4.09, 18.54], [0.0, 6.13, 19.58], [2.04, 4.09, 21.72], [0.04, 6.19, 22.78], [0.04, 4.11, 24.26], [2.04, 5.97, 24.26], [2.02, 4.06, 25.6], [7.89, 5.79, 27.35], [6.14, 0.0, 7.26], [4.08, 2.04, 8.34], [4.09, 0.01, 9.84], [6.13, 2.05, 9.84], [6.13, 0.0, 11.32], [4.09, 2.04, 12.39], [6.13, 0.0, 14.53], [4.09, 2.04, 15.57], [4.09, 0.0, 17.06], [6.13, 2.04, 17.06], [6.13, 0.0, 18.54], [4.09, 2.04, 19.58], [6.13, 0.0, 21.72], [4.04, 1.99, 22.76], [4.24, -0.0, 24.21], [6.09, 2.02, 24.25], [6.13, 8.17, 25.69], [4.49, 2.34, 27.25], [6.14, 4.09, 7.26], [4.08, 6.12, 8.34], [4.09, 4.09, 9.84], [6.13, 6.14, 9.84], [6.13, 4.09, 11.32], [4.09, 6.13, 12.39], [6.13, 4.09, 14.53], [4.09, 6.13, 15.57], [4.09, 4.09, 17.06], [6.13, 6.13, 17.06], [6.13, 4.09, 18.54], [4.09, 6.13, 19.58], [6.13, 4.09, 21.72], [4.04, 6.19, 22.8], [4.05, 4.07, 24.31], [6.14, 6.15, 24.28], [6.15, 4.05, 25.51], [4.41, 5.81, 27.18], [0.15, 0.63, 40.76], [5.87, 1.45, 40.76], [6.69, 7.99, 39.22], [7.51, 2.27, 39.21], [5.87, 1.45, 37.51], [0.15, 0.63, 37.51], [7.51, 2.27, 35.85], [6.69, 7.99, 35.85], [0.15, 0.63, 34.17], [5.87, 1.45, 34.17], [6.66, 7.99, 32.52], [7.49, 2.29, 32.52], [5.88, 1.5, 30.85], [0.13, 0.64, 30.88], [7.62, 2.1, 29.07], [6.63, 8.06, 29.29], [1.79, 5.54, 40.76], [7.51, 6.36, 40.76], [0.15, 4.72, 39.22], [0.97, 7.17, 39.21], [7.51, 6.36, 37.51], [1.78, 5.54, 37.51], [0.97, 7.18, 35.85], [0.15, 4.72, 35.85], [1.78, 5.54, 34.17], [7.51, 6.36, 34.17], [0.15, 4.73, 32.53], [0.97, 7.17, 32.5], [7.47, 6.32, 30.86], [1.78, 5.57, 30.77], [0.76, 7.2, 29.17], [0.2, 4.61, 29.15], [5.06, 7.17, 40.76], [2.6, 7.99, 40.76], [3.42, 6.36, 39.22], [4.24, 0.63, 39.21], [2.6, 7.99, 37.51], [5.05, 7.17, 37.51], [4.24, 0.63, 35.85], [3.42, 6.36, 35.85], [5.05, 7.18, 34.17], [2.6, 7.99, 34.17], [3.41, 6.36, 32.52], [4.24, 0.62, 32.5], [2.61, 7.94, 30.78], [5.01, 7.16, 30.8], [4.29, 0.69, 29.14], [3.31, 6.43, 29.02], [6.69, 3.9, 40.76], [4.24, 4.72, 40.76], [5.06, 3.09, 39.22], [5.87, 5.54, 39.21], [4.24, 4.72, 37.51], [6.69, 3.9, 37.51], [5.87, 5.54, 35.85], [5.05, 3.09, 35.85], [6.69, 3.9, 34.17], [4.24, 4.72, 34.17], [5.08, 3.12, 32.51], [5.85, 5.53, 32.5], [4.28, 4.78, 30.73], [6.7, 3.93, 30.77], [5.94, 5.7, 29.07], [5.16, 3.14, 29.16], [3.42, 2.27, 40.76], [0.97, 3.09, 40.76], [1.79, 1.45, 39.22], [2.6, 3.9, 39.21], [0.97, 3.09, 37.51], [3.42, 2.27, 37.51], [2.6, 3.9, 35.85], [1.78, 1.45, 35.85], [3.42, 2.27, 34.17], [0.97, 3.09, 34.17], [1.8, 1.43, 32.52], [2.62, 3.92, 32.45], [0.9, 3.08, 30.84], [3.48, 2.23, 30.83], [2.6, 3.8, 29.38], [1.77, 1.46, 29.29]], "largest_force_eV_per_A": 0.069}, "notes_on_the_results": {"warnings": ["The joined cell has rearranged, moving an atom of Pb in PbClF by 1.3 Å, and another search could end elsewhere.", "The crystals have begun to react or mix, and the values include that. These atoms have lost at least half of their shortest bonds to their own crystal, and are bonded to the other: 1 Pb of PbClF (from F to Ni).", "The comparison with measurements had no search of the whole zone, and took every spin–orbit shift from r²SCAN, so it doesn't test how the edges of PbClF are found here."]}, "run_times": ["structure search with the learned potential PET-MAD and D3 (152 atoms): 398 s on 16 vCPUs (AMD EPYC).", "r²SCAN+rVV10 potentials and edges of a bulk crystal in our DFT code (6 atoms): 6 s on 16 vCPUs (AMD EPYC).", "HSE06 band edges of a bulk crystal in our DFT code (6 atoms): 7 s on 16 vCPUs (AMD EPYC).", "r²SCAN+rVV10 relaxation of a slab in our DFT code, 5 runs (72 to 152 atoms): 40 to 1,171 s each on 16 vCPUs (Intel Xeon).", "r²SCAN+rVV10 single point of a slab in our DFT code, 5 runs (72 to 152 atoms): 59 to 1,322 s each on 16 vCPUs (AMD EPYC, Intel Xeon).", "HSE06 band edges of PbClF, at listed points and over the zone, in our DFT code (6 atoms): 9 s on 16 vCPUs (AMD EPYC).", "HSE06 band edges of PbClF over the zone, without and with spin–orbit coupling, each started from r²SCAN, in our DFT code (6 atoms): 44 s on 16 vCPUs (Intel Xeon)."]}